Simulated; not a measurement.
{"series": "Core-level shifts of the host's atoms around a guest on a site of O next to a vacancy of Y in bixbyite Y₂O₃", "what_changes": "the guest and the charge, and with them at times the shape or the kind of site", "about": "These values are gathered from the members' own records, and the series may have further members that aren't given here. A pair of members is compared in the methods that have both. The methods disagree on it if two put it in opposite orders, each by more than any stated margin, and it's otherwise too close to tell if one is within that margin. Signs are counted likewise. A percentage is null where the mean size is within the margin. Agreement between methods doesn't show that they're right.", "quantities": [{"quantity": "the Y 3d shift of the defect's own Y, or else of the one whose bonds it changes most, or if our count of bonds finds none, of the one within 5.5 Å that has the largest initial-state shift, against its own site in the perfect crystal (or, if it's on none, the mean of the sites), in eV", "methods_and_checks": ["Each is a ΔSCF shift in VASP, with a whole core hole, on r²SCAN's structure in a cell of 160 sites, and is positive for a higher binding energy. A small v is a vacancy. This method missed its lab check: r²SCAN's shifts of hosts' atoms were a mean 56% off those measured for the same bonds at surfaces, at interfaces and in films, mostly too large at charged defects and too small at neutral ones, and its shifts of guests were 89% off. That of Si–H in silicon had the wrong sign, and no metal's line was checked."], "members": [{"member": "F_O–v_Y(-2)", "note": "The Y is on or near a site of its own, 2.4 Å from the nearest part of the defect, and has 5 O at 2.12 to 2.36 Å and 1 F at 2.40 Å. The empty site of Y is of kind 1 of 2, which has 6 O at 2.28 Å in the perfect crystal.", "r²SCAN": -0.44, "HSE06": -0.44, "PBEsol": -0.43}, {"member": "N_O–v_Y(+2)", "note": "The Y is on or near a site of its own, 2.4 Å from the nearest part of the defect, and has 5 O at 2.17 to 2.28 Å. The empty site of Y is of kind 2 of 2, which has 6 O at 2.25 to 2.33 Å in the perfect crystal.", "r²SCAN": 0.78, "HSE06": 0.83, "PBEsol": 0.73}], "agreement": {"margin": 0.1, "all methods": {"on_each_member's_sign": {"agree": 2, "disagree": 0}, "on_each_pair's_order": {"agree": 1, "disagree": 0}}, "HSE06 against r²SCAN": {"on_each_member's_sign": {"agree": 2, "disagree": 0}, "on_each_pair's_order": {"agree": 1, "disagree": 0}, "mean_difference": 0.025, "mean_absolute_difference_as_percent_of_the_mean_size": 4.1, "mean_absolute_difference_in_changes_between_members_as_percent_of_their_mean_size": 4.1}, "PBEsol against r²SCAN": {"on_each_member's_sign": {"agree": 2, "disagree": 0}, "on_each_pair's_order": {"agree": 1, "disagree": 0}, "mean_difference": -0.02, "mean_absolute_difference_as_percent_of_the_mean_size": 4.9, "mean_absolute_difference_in_changes_between_members_as_percent_of_their_mean_size": 4.9}}}, {"quantity": "the O 1s shift of any O that is bonded to H, or else of the defect's own O, or else of the one whose bonds it changes most, or if our count of bonds finds none, of the one within 5.5 Å that has the largest initial-state shift, against its own site in the perfect crystal (or, if it's on none, the mean of the sites), in eV", "methods_and_checks": ["Each is a ΔSCF shift in VASP, with a whole core hole, on r²SCAN's structure in a cell of 160 sites, and is positive for a higher binding energy. A small v is a vacancy. This method missed its lab check: r²SCAN's shifts of hosts' atoms were a mean 56% off those measured for the same bonds at surfaces, at interfaces and in films, mostly too large at charged defects and too small at neutral ones, and its shifts of guests were 89% off. That of Si–H in silicon had the wrong sign, and no metal's line was checked."], "members": [{"member": "F_O–v_Y(-2)", "note": "The O is on or near a site of its own, 2.6 Å from the nearest part of the defect, and has 3 Y at 2.13 to 2.24 Å. The empty site of Y is of kind 1 of 2, which has 6 O at 2.28 Å in the perfect crystal.", "r²SCAN": -1.28, "HSE06": -1.33, "PBEsol": -1.23}, {"member": "N_O–v_Y(+2)", "note": "The O is on or near a site of its own, 1.3 Å from the nearest part of the defect, and has 1 N at 1.27 Å and 3 Y at 2.53 to 2.83 Å. The empty site of Y is of kind 2 of 2, which has 6 O at 2.25 to 2.33 Å in the perfect crystal. With the hole the lowest empty level lies only 0.02 eV in r²SCAN above the highest filled one, at this k-point, and the far atoms feel only part of the charge that they do of a hole in the perfect crystal (54% in r²SCAN). So some charge may have fallen towards that hole, or another final state may lie close by, and this shift is less sure.", "r²SCAN": 4.55}]}]}